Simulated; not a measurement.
{"series": "Adsorption of the compounds MF6 on amorphous HfO₂ with 6.7 OH per nm², beyond DFT", "what_changes": "the central atom M", "about": "These values are gathered from the members' own records, and the series may have further members that aren't given here. A pair of members is compared in the methods that have both. The methods disagree on it if two put it in opposite orders, each by more than any stated margin, and it's otherwise too close to tell if one is within that margin. Signs are counted likewise. A percentage is null where the mean size is within the margin. Agreement between methods doesn't show that they're right.", "quantities": [{"quantity": "adsorption energy, in eV", "methods_and_checks": ["Plane-wave PAW DFT, with one adsorbate in a periodic slab's cell. A learned potential proposed the poses, r²SCAN+rVV10 relaxed the best, and the other functionals took its lowest structure, which they relaxed again on metals and left as it was elsewhere, so another form may be lower in them. Each value is for the lowest structure found in which the adsorbate stays whole, counted from the clean slab and the free adsorbate, and is negative for binding. A member that reacted in every start, or in effect in its lowest structure, is missing. Reactions weren't searched for and no barrier was calculated, so a member with no remark on a lower product may be only metastable too. Members can also differ in their cell, as each one's coverage shows, and unlike surfaces in their slab's thickness and in how fully they're ended. The methods beyond DFT are single points on r²SCAN+rVV10's structures. The RPA takes the whole slab and PBEsol's orbitals, and rSE adds renormalised single excitations. A CCSD(T)-corrected value is RPA+rSE's on the slab, or failing that r²SCAN+rVV10's, plus CCSD(T)'s difference from it on a capped cluster."], "members": [{"member": "MoF6", "note": "0.8 per nm²; Mo bonded to the surface's O at 1.74 Å, hydrogen-bonded, with 2 Hf–O and 1 O–H bonds of the slab opened, reaching below the outermost atoms; in r²SCAN+rVV10 its class is unchecked against measurements; in RPA+rSE its class is unchecked against measurements", "RPA+rSE": -2.27, "RPA": -2.54, "r²SCAN+rVV10": -2.64, "rev-vdW-DF2": -2.11, "RPBE-D3": -1.8, "HSE06-D3": -2.51, "ωB97M-V": -2.67}, {"member": "WF6", "note": "0.8 per nm²; W bonded to the surface's O at 1.77 Å, hydrogen-bonded, with 2 Hf–O and 1 O–H bonds of the slab opened, reaching below the outermost atoms; in r²SCAN+rVV10 its class is unchecked against measurements; in RPA+rSE its class is unchecked against measurements", "RPA+rSE": -2.24, "RPA": -2.36, "r²SCAN+rVV10": -2.47, "rev-vdW-DF2": -1.96, "RPBE-D3": -1.61, "HSE06-D3": -2.37, "ωB97M-V": -2.49}], "agreement": {"margin": 0.05, "all methods": {"on_each_member's_sign": {"agree": 2, "disagree": 0}, "on_each_pair's_order": {"agree": 0, "disagree": 0, "too_close_to_tell": 1}}, "RPA against RPA+rSE": {"on_each_member's_sign": {"agree": 2, "disagree": 0}, "on_each_pair's_order": {"agree": 0, "disagree": 0, "too_close_to_tell": 1}, "mean_difference": -0.195, "mean_absolute_difference_as_percent_of_the_mean_size": 8.6, "mean_absolute_difference_in_changes_between_members_as_percent_of_their_mean_size": null}, "r²SCAN+rVV10 against RPA+rSE": {"on_each_member's_sign": {"agree": 2, "disagree": 0}, "on_each_pair's_order": {"agree": 0, "disagree": 0, "too_close_to_tell": 1}, "mean_difference": -0.3, "mean_absolute_difference_as_percent_of_the_mean_size": 13.3, "mean_absolute_difference_in_changes_between_members_as_percent_of_their_mean_size": null}, "rev-vdW-DF2 against RPA+rSE": {"on_each_member's_sign": {"agree": 2, "disagree": 0}, "on_each_pair's_order": {"agree": 0, "disagree": 0, "too_close_to_tell": 1}, "mean_difference": 0.22, "mean_absolute_difference_as_percent_of_the_mean_size": 9.8, "mean_absolute_difference_in_changes_between_members_as_percent_of_their_mean_size": null}, "RPBE-D3 against RPA+rSE": {"on_each_member's_sign": {"agree": 2, "disagree": 0}, "on_each_pair's_order": {"agree": 0, "disagree": 0, "too_close_to_tell": 1}, "mean_difference": 0.55, "mean_absolute_difference_as_percent_of_the_mean_size": 24.4, "mean_absolute_difference_in_changes_between_members_as_percent_of_their_mean_size": null}, "HSE06-D3 against RPA+rSE": {"on_each_member's_sign": {"agree": 2, "disagree": 0}, "on_each_pair's_order": {"agree": 0, "disagree": 0, "too_close_to_tell": 1}, "mean_difference": -0.185, "mean_absolute_difference_as_percent_of_the_mean_size": 8.2, "mean_absolute_difference_in_changes_between_members_as_percent_of_their_mean_size": null}, "ωB97M-V against RPA+rSE": {"on_each_member's_sign": {"agree": 2, "disagree": 0}, "on_each_pair's_order": {"agree": 0, "disagree": 0, "too_close_to_tell": 1}, "mean_difference": -0.325, "mean_absolute_difference_as_percent_of_the_mean_size": 14.4, "mean_absolute_difference_in_changes_between_members_as_percent_of_their_mean_size": null}}}]}